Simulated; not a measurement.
{"series": "Wet etching by HO₂⁻, as an oxidant, with 4 further water molecules: MH–H with two M′H₃ groups", "what_changes": "the elements M and M′", "about": "These values are gathered from the members' own records, and the series may have further members that aren't given here. A pair of members is compared in the methods that have both. The methods disagree on it if two put it in opposite orders, each by more than any stated margin, and it's otherwise too close to tell if one is within that margin. Signs are counted likewise. A percentage is null where the mean size is within the margin. Agreement between methods doesn't show that they're right.", "quantities": [{"quantity": "the free-energy barrier at 25 °C, in kJ/mol, as the largest rise from the separate reactants, their complex or an intermediate", "methods_and_checks": ["Each cluster is a free molecule, whose name gives the bond that breaks after a dash, or as atoms 1 and 2 of its SMILES, and one step's rate isn't a film's etch rate. The functionals' values are def2-TZVPD single points by PySCF 2.15.1, in SMD water unless another continuum is named, on B3LYP-D4's structures, which a learned potential proposed, and with B3LYP-D4's vibrations. Any CCSD(T) is Psi4 1.11's DLPNO, with MP2's correction to the basis limit and ωB97M-V's solvation. The separate reactants are the cluster alone, and the etchant with its waters, each at 1 mol/L but for water, which is pure. Every method's barrier is along the path whose top is the lowest found by ωB97M-V, though it may start from a minimum beside that path, and every method's highest free energy is on that same path, which needn't be the lowest by the other methods. These calculations missed their check against measurements. ωB97M-V's barriers are 13 kJ/mol (17%) off on average for molecules in water, and order 49 of 53 clearly different pairs rightly, but its differences are about as far off as the measured ones are large. Against films' etch rates it's 27 kJ/mol (30%) off for Si, Ge and their compounds, and 44 (54%) too low for metals' oxides. It orders only 24 of 35 clear pairs of films rightly, and wrongly makes nitride faster than silica in dilute HF, and Ge slower than Si in H₂O₂.", "In our oxidations by peroxides, ωB97M-V is on average 14 kJ/mol (about 12% of the barrier) above CCSD(T) at 100 highest saddles whose O–O is over 1.7 Å, by up to 49, but on average level with it at 292 shorter ones. So a barrier with a long O–O is probably too high, and its choice between two mechanisms with unlike O–O lengths is unreliable.", "The products' complex is the lowest oxidised form that was found, which may lie further steps beyond the last saddle."], "members": [{"member": "SiH(SiH₃)₂–H", "note": "Oxidation in several steps.", "ωB97M-V": 102.3, "PBE0-D3(BJ)": 85.1, "r²SCAN-D4": 56.4, "LC-ωPBE-D3(BJ)": 126.7, "CCSD(T)": 93.6, "ωB97M-V in C-PCM": 91.9}, {"member": "GeH(GeH₃)₂–H", "note": "Oxidation in one step. Its record lists a doubt.", "ωB97M-V": 150.1, "PBE0-D3(BJ)": 119.4, "r²SCAN-D4": 85.9, "LC-ωPBE-D3(BJ)": 174.8, "ωB97M-V in C-PCM": 159.0}], "agreement": {"margin": 4.0, "all methods": {"on_each_member's_sign": {"agree": 2, "disagree": 0}, "on_each_pair's_order": {"agree": 1, "disagree": 0}}, "PBE0-D3(BJ) against ωB97M-V": {"on_each_member's_sign": {"agree": 2, "disagree": 0}, "on_each_pair's_order": {"agree": 1, "disagree": 0}, "mean_difference": -23.9, "mean_absolute_difference_as_percent_of_the_mean_size": 19.0, "mean_absolute_difference_in_changes_between_members_as_percent_of_their_mean_size": 28.2}, "r²SCAN-D4 against ωB97M-V": {"on_each_member's_sign": {"agree": 2, "disagree": 0}, "on_each_pair's_order": {"agree": 1, "disagree": 0}, "mean_difference": -55.0, "mean_absolute_difference_as_percent_of_the_mean_size": 43.6, "mean_absolute_difference_in_changes_between_members_as_percent_of_their_mean_size": 38.3}, "LC-ωPBE-D3(BJ) against ωB97M-V": {"on_each_member's_sign": {"agree": 2, "disagree": 0}, "on_each_pair's_order": {"agree": 1, "disagree": 0}, "mean_difference": 24.6, "mean_absolute_difference_as_percent_of_the_mean_size": 19.5, "mean_absolute_difference_in_changes_between_members_as_percent_of_their_mean_size": 0.6}, "ωB97M-V in C-PCM against ωB97M-V": {"on_each_member's_sign": {"agree": 2, "disagree": 0}, "on_each_pair's_order": {"agree": 1, "disagree": 0}, "mean_difference": -0.75, "mean_absolute_difference_as_percent_of_the_mean_size": 7.6, "mean_absolute_difference_in_changes_between_members_as_percent_of_their_mean_size": 40.4}}}, {"quantity": "the path's highest free energy above the separate reactants at 25 °C, in kJ/mol", "methods_and_checks": ["Each cluster is a free molecule, whose name gives the bond that breaks after a dash, or as atoms 1 and 2 of its SMILES, and one step's rate isn't a film's etch rate. The functionals' values are def2-TZVPD single points by PySCF 2.15.1, in SMD water unless another continuum is named, on B3LYP-D4's structures, which a learned potential proposed, and with B3LYP-D4's vibrations. Any CCSD(T) is Psi4 1.11's DLPNO, with MP2's correction to the basis limit and ωB97M-V's solvation. The separate reactants are the cluster alone, and the etchant with its waters, each at 1 mol/L but for water, which is pure. Every method's barrier is along the path whose top is the lowest found by ωB97M-V, though it may start from a minimum beside that path, and every method's highest free energy is on that same path, which needn't be the lowest by the other methods. These calculations missed their check against measurements. ωB97M-V's barriers are 13 kJ/mol (17%) off on average for molecules in water, and order 49 of 53 clearly different pairs rightly, but its differences are about as far off as the measured ones are large. Against films' etch rates it's 27 kJ/mol (30%) off for Si, Ge and their compounds, and 44 (54%) too low for metals' oxides. It orders only 24 of 35 clear pairs of films rightly, and wrongly makes nitride faster than silica in dilute HF, and Ge slower than Si in H₂O₂.", "In our oxidations by peroxides, ωB97M-V is on average 14 kJ/mol (about 12% of the barrier) above CCSD(T) at 100 highest saddles whose O–O is over 1.7 Å, by up to 49, but on average level with it at 292 shorter ones. So a barrier with a long O–O is probably too high, and its choice between two mechanisms with unlike O–O lengths is unreliable.", "The products' complex is the lowest oxidised form that was found, which may lie further steps beyond the last saddle."], "members": [{"member": "SiH(SiH₃)₂–H", "ωB97M-V": 102.3, "PBE0-D3(BJ)": 85.1, "r²SCAN-D4": 56.4, "LC-ωPBE-D3(BJ)": 126.7, "CCSD(T)": 93.6, "ωB97M-V in C-PCM": 91.9}, {"member": "GeH(GeH₃)₂–H", "ωB97M-V": 150.1, "PBE0-D3(BJ)": 119.4, "r²SCAN-D4": 85.9, "LC-ωPBE-D3(BJ)": 174.8, "ωB97M-V in C-PCM": 159.0}], "agreement": {"margin": 4.0, "all methods": {"on_each_member's_sign": {"agree": 2, "disagree": 0}, "on_each_pair's_order": {"agree": 1, "disagree": 0}}, "PBE0-D3(BJ) against ωB97M-V": {"on_each_member's_sign": {"agree": 2, "disagree": 0}, "on_each_pair's_order": {"agree": 1, "disagree": 0}, "mean_difference": -23.9, "mean_absolute_difference_as_percent_of_the_mean_size": 19.0, "mean_absolute_difference_in_changes_between_members_as_percent_of_their_mean_size": 28.2}, "r²SCAN-D4 against ωB97M-V": {"on_each_member's_sign": {"agree": 2, "disagree": 0}, "on_each_pair's_order": {"agree": 1, "disagree": 0}, "mean_difference": -55.0, "mean_absolute_difference_as_percent_of_the_mean_size": 43.6, "mean_absolute_difference_in_changes_between_members_as_percent_of_their_mean_size": 38.3}, "LC-ωPBE-D3(BJ) against ωB97M-V": {"on_each_member's_sign": {"agree": 2, "disagree": 0}, "on_each_pair's_order": {"agree": 1, "disagree": 0}, "mean_difference": 24.6, "mean_absolute_difference_as_percent_of_the_mean_size": 19.5, "mean_absolute_difference_in_changes_between_members_as_percent_of_their_mean_size": 0.6}, "ωB97M-V in C-PCM against ωB97M-V": {"on_each_member's_sign": {"agree": 2, "disagree": 0}, "on_each_pair's_order": {"agree": 1, "disagree": 0}, "mean_difference": -0.75, "mean_absolute_difference_as_percent_of_the_mean_size": 7.6, "mean_absolute_difference_in_changes_between_members_as_percent_of_their_mean_size": 40.4}}}]}